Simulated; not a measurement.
{"formula": "LaNiGa2Al4", "space_group": "P4/mmm", "property": "Bader charges", "method": {"name": "r²SCAN, with Bader's analysis of the density", "program": "our DFT code", "known_error": "In our tests on over 100 crystals, our DFT code's and VASP's mean charges of an element differed by 0.01 e in the median, and by about 0.3 e at most, in perchlorates, where our DFT code's match a calculation with all the electrons."}, "notes": ["A Bader charge is not an oxidation state: in a salt it's usually smaller, and in an alloy it also counts how the atoms share the space.", "Our own script averages the atoms' charges, and gives any maximum of the density on a bond between two like atoms of a non-metal or metalloid to those atoms.", "Electrons between the atoms, as in an electride, count as an atom's unless the density has a maximum there."], "values": {"mean_charges_e": {"La": 1.39, "Ni": -3.42, "Ga": -1.81, "Al": 1.41}, "mean_basin_volumes_Å3": {"La": 22.3, "Ni": 29.1, "Ga": 26.0, "Al": 10.0}}, "structure": {"cell": {"a": 4.201, "c": 8.144}, "sites": [["La", "1a", 0, 0, 0], ["Ni", "1b", 0, 0, 0.5], ["Ga", "2h", 0.5, 0.5, 0.1498], ["Al", "4i", 0, 0.5, 0.3388]], "relaxed_in": "r²SCAN", "starting_structure": "a guess, made by putting other elements into another crystal's structure, and relaxing or resizing it with learned potentials"}, "ground_state": {"method": "r²SCAN", "program": "our DFT code", "energy_above_hull_meV_per_atom": 0, "magnetic_order": "none"}, "run_times": {"this_property": ["Our DFT code, r²SCAN single point with Bader charges (8 atoms, 576 k-points): 23 s on 4 vCPUs (AMD EPYC)."]}}